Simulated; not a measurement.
{"reaction": "Sc(NH2)2Cl + NH3 → Sc(NH2)3 + HCl", "what": "Protolysis in the gas: the NH2 of NH3 takes the place of Cl on Sc, and that leaves with its H.", "about": "One reaction of two uncharged molecules in the gas. The first is a precursor for atomic layer or chemical vapour deposition, a fragment of one or the product of its earlier exchanges, and the other a co-reactant, etchant, by-product or radical that it may meet. Such reactions run where doses overlap, and are only analogues of those on a surface. The reaction was listed by rule, so the same pair may react faster in another way, and its molecules may never have been made. Each is taken as a monomer, though some, such as BH3 and many of Al's, dimerise. Formulas show which atoms are joined, and no multiple bonds.", "method": {"program": "PySCF 2.15.1, in Gaussian basis sets with density fitting. Elements beyond Kr have scalar-relativistic core potentials, and lighter ones no relativity.", "search": "The learned potential OrbMol-v2 searched each molecule's shapes, conformers and spins. It sought the path from random guesses with the bonds half made, and by drawing the free molecules together, and followed each saddle down on both sides. Isomers of one complex are taken to interconvert freely.", "structures": "The lowest few forms of each molecule and the lowest path's saddles were relaxed in ωB97X-D3(BJ), in def2-TZVP with def2-SVP on C and H. So were that path's intermediates, and the reactants' complex and the deepest one where the potential binds them by over 34 kJ/mol, in one whole spin. That functional also gave the harmonic vibrations (by finite differences), the dipoles, the Mayer bond orders and the Hirshfeld charges, whose free atoms are spherical, spin-restricted Hartree–Fock ones.", "energies": "Single points on those structures in def2-TZVPD, with no counterpoise correction. ωB97M-V is the main method, and each molecule has the spin that is lowest in it. Open shells are unrestricted, and so is a singlet saddle, pair's complex or molecule with a partly filled d shell, where ωB97X-D3(BJ) finds that lower. Those states were tested for stability only in that functional, from which the others start. The d⁰ molecules of Cr, Ru and Os were tested too, unless a doubt says otherwise, but are taken as open shells only where all four functionals prefer that by 8 kJ/mol or more, since exact exchange favours it. Other singlet molecules are restricted and untested. r²SCAN has no exact exchange, and usually puts barriers too low. Spin–orbit coupling is left out, but for the levels of free O, OH and halogen atoms, which are from separate first-order PBE0 runs in our DFT code.", "CCSD(T)": "On restricted Hartree–Fock orbitals with a frozen core, in def2-TZVPP, plus MP2's change on going to def2-QZVPP. It isn't extrapolated to a complete basis. Transition metals' outer s and p shells, and the d shells of Ga to Br and In to I, are correlated in these valence bases with no counterpoise correction, which overbinds their saddles and complexes (by up to 26 kJ/mol, or 39%, in a few tests in MP2).", "thermal_terms": "Ideal gases at 1 bar, of rigid rotors with unscaled harmonic vibrations, each in one conformer. The entropy of modes under about 100 cm⁻¹ is damped by Grimme's formula. All the methods share these terms.", "rates": "Transition-state theory from the free reactants over each saddle, with Eckart's tunnelling. That is in series with their meeting, as hard spheres 5 Å across, and with the products' parting, by detailed balance with such a meeting (or for a single product, with its falling apart at kT/h). They're forward rates, in the limit of high pressure, with any complex in a steady state. An error of 10 kJ/mol changes one eightfold at 300 °C. The shared entropies' error can be tenfold too, and isn't in the spread."}, "known_errors": ["Against measurements on small molecules, ωB97M-V missed three of our five marks. Its reaction enthalpies are off by 7 kJ/mol on average (8%) in 27 cases with no transition metal, which passed, and by 20 (24%) in 14 with one, which missed. Its 16 rates of abstraction are off threefold on average, which passed. Its 12 other rates are off twentyfold, and their changes between like cases by 106%, which missed. The worst are its only two of transition metals: Ti(NMe2)4 with NH3 is ten million times too slow, for no known reason, and Fe(CO)4 with H2, which changes spin, 20,000 times too fast. Its 20 activation energies are off by 7 kJ/mol (42%), which missed. In that order CCSD(T), which lacks that Ti case, is off by 6%, 16%, elevenfold, eightfold and 21%. Four more cases have no calculated rate. Nearly all the rates are of silanes and germanes, and none is of Mo, W, Ru, Rh or Ir, nor of an exchange between centres, a silylation, an addition to an oxo or a transfer of O.", "In 47 random cases with a rate, most of them small, a separate search from other random starts gave one over ten times higher in 1 (2%), by 300,000 times, and over ten times lower in 2.", "DFT refines only the potential's lowest saddle for a stage, unless that fails. "], "molecules": {"Sc(NH2)2Cl": {"spin": "singlet", "reacting_bonds": ["Sc–Cl 2.33 Å, order 0.95"], "charges_e": ["Sc +0.74"], "dipole_D": 3.25, "symmetry_number": 2}, "NH3": {"spin": "singlet", "reacting_bonds": ["H–N 1.01 Å, order 1.00"], "dipole_D": 1.7, "symmetry_number": 3}, "Sc(NH2)3": {"spin": "singlet", "reacting_bonds": ["Sc–N 2.00 Å, order 0.96"], "charges_e": ["Sc +0.76"], "dipole_D": 0.0, "symmetry_number": 6}, "HCl": {"spin": "singlet", "reacting_bonds": ["H–Cl 1.28 Å, order 0.99"], "dipole_D": 1.26, "symmetry_number": 1}}, "reaction_enthalpy_at_298_K_kJ_mol": {"ωB97M-V": 121.5, "PW6B95-D3(BJ)": 125.0, "PBE0-D3(BJ)": 124.7, "r²SCAN-D4": 126.1, "CCSD(T)": 120.1, "range": "6.0 kJ/mol, 5% of their mean size", "signs": "agree"}, "of_which_zero_point_kJ_mol": -12.7, "reaction_entropy_at_298_K_J_mol_K": -8.2, "ωB97M-V_reaction_free_energy_at_1_bar_kJ_mol": {"100 °C": 124.4, "200 °C": 124.6, "300 °C": 124.6, "400 °C": 124.3}, "paths": [{"whole_spin": "singlet", "tries": 76, "path": "The lowest found. A lower one may exist.", "stages": [{"no_barrier": "On the potential the free products can fall together into the reactants' complex with no barrier. ωB97X-D3(BJ) single points at 23 places on that approach, from +0 to -275 kJ/mol over those molecules in their lowest spins, show none over 4 kJ/mol, though one between two of them wouldn't show, and that functional and basis tend to bind more than ωB97M-V does."}], "lowest_complexes_found": [{"what": "the reactants' complex", "enthalpy_over_the_free_reactants_at_298_K_kJ_mol": {"ωB97M-V": -115.7, "PW6B95-D3(BJ)": -110.9, "PBE0-D3(BJ)": -115.1, "r²SCAN-D4": -114.8, "range": "4.8 kJ/mol, 4% of their mean size", "signs": "agree"}, "entropy_at_298_K_J_mol_K": -125.7, "parting": ["Sc–Cl 2.36 Å, order 0.90", "H–N 1.02 Å, order 0.96"], "forming": ["Sc–N 2.30 Å, order 0.35", "H–Cl 3.09 Å, order 0.00"], "charge_on_the_first_reactants_atoms_e": -0.28}]}], "rates": {"no_saddle": "The methods enter only by the reaction's free energy, so their agreement says nothing of the rate's error.", "°C": [100, 200, 300, 400], "log10_rate_constant_cm3_per_molecule_and_s": {"ωB97M-V": [-26.8, -23.1, -20.6, -18.9], "PW6B95-D3(BJ)": [-27.3, -23.5, -20.9, -19.2], "PBE0-D3(BJ)": [-27.2, -23.4, -20.9, -19.1], "r²SCAN-D4": [-27.4, -23.6, -21.0, -19.2], "CCSD(T)": [-26.6, -22.9, -20.5, -18.8], "range": [0.8, 0.7, 0.5, 0.4]}, "ωB97M-V_log10_chance_per_collision": [-17.5, -13.9, -11.5, -9.8], "ωB97M-V_limited_at_300_°C_by": "the products' parting, so this is only a ceiling, and the need to line up can make the real rate far lower"}, "doubts": ["Some of these results are doubtful; see the notes after them."], "notes_on_the_results": {"doubts": ["At 100 °C and 1 bar a complex's free energy in ωB97M-V is 68 kJ/mol under both the free reactants' and the products'. So once collisions have cooled it the pair can be held there, and the products may come far more slowly than this rate, which counts only free reactants."]}, "run_times": ["search over shapes, conformers and spins, with the learned potential OrbMol-v2, 4 runs (2 to 10 atoms): 10 to 26 s each on 4 vCPUs (AMD EPYC, Intel Xeon).", "ωB97X-D3(BJ) relaxations and vibrations, and single points in four functionals, in PySCF, 2 runs (8 to 10 atoms): 142 to 234 s each on 8 vCPUs (AMD EPYC).", "ωB97X-D3(BJ) relaxations and vibrations, and single points in four functionals, in PySCF, 2 runs (2 to 4 atoms): 8 to 16 s each on 4 vCPUs (AMD EPYC).", "search for a reaction's path, with the learned potential OrbMol-v2 (12 atoms): 234 s on 16 vCPUs (AMD EPYC).", "ωB97X-D3(BJ) single points along a path, in PySCF (12 atoms): 131 s on 8 vCPUs (AMD EPYC).", "ωB97X-D3(BJ) relaxation of a complex, its vibrations, and single points in four functionals, in PySCF (12 atoms): 321 s on 8 vCPUs (AMD EPYC).", "CCSD(T) in a triple-zeta basis, and MP2 in that and a quadruple-zeta one, in PySCF, 2 runs (8 to 10 atoms): 323 to 557 s each on 8 vCPUs (AMD EPYC).", "CCSD(T) in a triple-zeta basis, and MP2 in that and a quadruple-zeta one, in PySCF, 2 runs (2 to 4 atoms): 4 to 8 s each on 4 vCPUs (AMD EPYC)."]}